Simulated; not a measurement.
{"material": "Fm-3m PbSe(110) on P3₂21 SiO₂(01-11)", "family": "junctions of semiconductors and insulators", "design": {"substrate": "SiO2", "film": "PbSe", "fit": 1}, "method": "One abrupt interface between two stoichiometric slabs in vacuum, at 0 K, with the film strained to the substrate. Indices are on the axes of each space group's standard setting. Each crystal was relaxed beforehand in r²SCAN+rVV10 in VASP. The learned potential PET-MAD ranked its faces and endings, and with D3 chose the arrangement, and but for magnetic metals and some other magnets set the film's thinning and inner displacements and each slab's far face, which DFT holds as they are. r²SCAN+rVV10 in our DFT code (PAW, 480 eV, dipole correction) relaxed up to 6 Å on each side of the interface, and the same atoms of each slab alone, for up to three pairs of endings. The values are those of the pair with the highest work of separation less the cost of its two cuts, which is the potential's less what the bare slabs gain in DFT. Band edges are those of the unstrained bulk crystals in HSE06, plus any spin–orbit shift, lined up by the atoms' potentials in each slab's middle, and followed to the interface along any field there. The spin–orbit shifts of PbSe are HSE06's own, on that build. They're how far the whole zone's edges move, against the mean potential, when the coupling is turned on.", "check_against_measurements": {"summary": "The valence offsets were compared with published measurements on 103 pairs, whatever face was measured, and the conduction offsets on 40, many of them derived from measured gaps. They were 0.91 and 0.93 eV off (root mean square). Half of the valence offsets were within 0.38 eV, but 19 missed by over 1 eV, and the worst by 3.9 eV. Sorted afterwards, those with a face that is said to be made neutral by a partly filled plane, or with a warning of a field, did no better than predicting no change, and those with a gap of over 6 eV were about 1.2 eV off. The work and the dipole are unchecked. About a fifth of the library was added after this comparison: most of its magnets, ordered alloys and semimetals, every crystal of over 24 atoms, and those with Pr, Nd or a noble gas.", "properties": {"valence offset": {"bar": "missed, with a mean error in a change of 0.92 eV, against a bar of 0.35 and 1.76 for predicting no change", "least_change_taken_as_resolved": "0.95 eV"}, "conduction offset": {"bar": "missed, with a mean error in a change of 0.70 eV, against a bar of 0.35 and 1.42 for predicting no change", "least_change_taken_as_resolved": "0.95 eV"}}}, "known_limit": "Our DFT code often warns that a k-mesh, which is shifted off Γ, lacks the crystal's symmetry. For 107 bulk crystals with that warning, the HSE06 gaps were within 0.1 eV of VASP's. Its effect on the slabs is untested.", "warnings": ["Nothing tests how far the two crystals would react in time, or whether this interface could be grown. Other faces, endings or oxygen contents can give very different values."], "caution": "Some of these results are doubtful; see the notes after them.", "substrate": {"formula": "SiO2", "space_group": "P3_221", "lattice_lengths_A": [4.874, 4.874, 5.383], "face": "(01-11)", "cells_in_the_ending": 1, "outer_planes_before_relaxing": "O, SiO at 0.9 Å, SiO₂ at 1.3 Å, SiO at 1.7 Å", "on_the_relaxed_bare_face": "each element's outermost atom lies at a depth of 0.0 Å for O and 0.9 Å for Si", "hse06_gap_eV": 7.86, "r2scan_rvv10_gap_without_spin_orbit_coupling_eV": 6.59, "spin_orbit_coupling_included": false, "bare_ionisation_energy_eV": 9.21, "bare_electron_affinity_eV": 1.35}, "film": {"formula": "PbSe", "space_group": "Fm-3m", "lattice_lengths_A": [6.145, 6.145, 6.145], "face": "(110)", "cells_in_the_ending": 1, "outer_planes_before_relaxing": "PbSe, PbSe at 2.2 Å", "on_the_relaxed_bare_face": "each element's outermost atom lies at a depth of 0.0 Å for Se and 0.1 Å for Pb", "note": "The lattice lengths are the unstrained crystal's, and the bare levels the strained film's.", "hse06_gap_eV": 0.15, "r2scan_rvv10_gap_without_spin_orbit_coupling_eV": 0.57, "spin_orbit_coupling_included": true, "bare_ionisation_energy_eV": 4.61, "bare_electron_affinity_eV": 4.46}, "fit": "4 cells of PbSe(110) on 3 of SiO₂(01-11), with [1-12] along [1-213], in 100.0 Å² and 250 atoms; the film is strained by −2.9% and −3.6% in the plane and +3.1% along its normal", "values": {"valence_offset_eV": 3.67, "conduction_offset_eV": -4.04, "work_of_separation_J_per_m2": 0.26, "shortest_distance_across_A": 2.13, "interface_dipole_eV": -0.93, "alignment": "straddling (type I), with the lower conduction edge in PbSe and the higher valence edge in PbSe"}, "standard_errors": {"valence_offset_eV": 0.19, "conduction_offset_eV": 0.19, "interface_dipole_eV": 0.19}, "definitions": {"valence_offset_eV": "The film's valence edge less the substrate's.", "conduction_offset_eV": "The film's conduction edge less the substrate's.", "work_of_separation_J_per_m2": "The energy to part the interface into two relaxed slabs, with the film still strained.", "shortest_distance_across_A": "The shortest distance between an atom of the substrate and one of the film.", "interface_dipole_eV": "How far joining raises the film's levels against the substrate's, from where a common vacuum level puts them.", "standard_errors": "Rough allowances for tied endings, a field in a slab, charge in r²SCAN's bands or a semimetal's gap on the k-mesh. They aren't statistical, and leave out the method's own error."}, "search": ["the learned potential PET-MAD, with D3's dispersion, relaxed 32 placings, and has a work of separation of 0.35 J/m² for this one", "SiO₂ ends, before relaxing and in one cell of its face, in O, SiO at 0.9 Å, SiO₂ at 1.3 Å, SiO at 1.7 Å", "PbSe ends, before relaxing and in one cell of its face, in PbSe, PbSe at 2.2 Å"], "other_endings": [], "bonding": "shortest distance across 2.13 Å (Pb–O, the film's atom first); contacts within 1.17 times their covalent radii and 0.7 Å of both atoms' shortest: Pb–O 4.0 per nm² at 2.13–2.43 Å, Se–Si 2.0 per nm² at 2.24–2.29 Å, Pb–Si 1.0 per nm² at 2.92 Å", "structure": {"cell_A": [[-2.437, 6.84, 0.0], [-12.185, -6.84, 0.0], [0.0, 0.0, 57.6]], "symbols": "O Si O O Si O O Si O O Si O O Si O O Si O O Si O O Si O O Si O O Si O O Si O O Si O O Si O O Si O O Si O O Si O O Si O O Si O O Si O O Si O O Si O O Si O O Si O O Si O O Si O O Si O O Si O O Si O O Si O O Si O O Si O O Si O O Si O O Si O O Si O O Si O O Si O O Si O O Si O O Si O O Si O O Si O O Si O O Si O O Si O O Si O O Si O O Si O O Si O O Si O O Si O O Si O O Si O O Si O Pb Se Pb Se Pb Se Pb Se Pb Se Pb Se Pb Se Pb Se Pb Se Pb Se Pb Se Pb Se Pb Se Pb Se Pb Se Pb Se Pb Se Pb Se Pb Se Pb Se Pb Se Pb Se Pb Se Pb Se Pb Se Pb Se Pb Se Pb Se Pb Se Pb Se Pb Se Pb Se Pb Se Pb Se Pb Se Pb Se Pb Se Pb Se Pb Se Pb Se Pb Se Pb Se Pb Se Pb Se", "substrate_atoms": 162, "positions_from_the_learned_potential_A": [[-3.77, -1.36, 7.05], [-5.94, 0.56, 9.02], [-7.94, 3.47, 7.85], [-4.99, 1.62, 8.32], [-4.58, -2.02, 8.17], [-7.45, 0.99, 8.86], [-3.23, 5.86, 8.95], [-8.44, 2.27, 8.74], [-6.17, 4.31, 9.52], [-8.65, 2.71, 10.3], [-6.15, 4.7, 11.05], [-5.6, 0.84, 10.97], [-2.73, -0.87, 11.34], [-4.7, 2.24, 11.49], [-5.13, -1.7, 11.69], [-5.73, 3.39, 11.92], [-1.28, -0.51, 11.91], [-8.64, 1.92, 12.74], [-1.33, -0.19, 13.48], [-8.62, 2.18, 14.34], [-3.2, -1.73, 14.49], [-7.66, 3.44, 14.66], [-2.26, -0.44, 14.78], [-5.22, 2.52, 14.89], [-8.07, 0.85, 15.06], [-6.18, 3.78, 15.21], [-1.33, -0.68, 16.07], [-6.2, 4.04, 16.81], [-1.31, -0.42, 17.66], [-8.07, 2.51, 17.81], [-5.22, 0.84, 17.98], [-7.14, 3.8, 18.1], [-2.78, -0.09, 18.21], [-3.2, 5.08, 18.38], [-8.62, 1.18, 18.53], [-6.2, 3.55, 19.39], [-8.64, 1.44, 20.13], [-6.16, 3.85, 20.97], [-0.69, -0.07, 21.21], [-5.2, 5.13, 21.19], [-4.71, 1.21, 21.42], [-5.18, -2.65, 21.55], [-5.59, 2.54, 21.72], [-3.75, 5.43, 21.84], [-8.61, 0.93, 22.68], [-3.94, 5.66, 23.41], [-8.58, 1.17, 24.27], [-5.73, 4.17, 24.71], [-7.62, 2.43, 24.59], [-4.66, 5.4, 24.83], [-5.12, 1.57, 24.97], [-3.17, -0.11, 25.11], [-6.2, 2.76, 25.29], [-3.6, 5.06, 25.92], [-13.51, -1.36, 7.05], [-1.07, 0.56, 9.02], [-3.07, 3.47, 7.85], [-12.3, -5.22, 8.32], [-2.14, 4.82, 8.17], [-2.57, 0.99, 8.86], [-10.54, -0.98, 8.95], [-3.56, 2.27, 8.74], [-13.48, -2.53, 9.52], [-3.77, 2.71, 10.3], [-13.46, -2.14, 11.05], [-0.72, 0.84, 10.97], [-12.47, -0.87, 11.34], [-12.01, -4.6, 11.49], [-2.69, 5.14, 11.69], [-13.04, -3.45, 11.92], [-11.03, -0.51, 11.91], [-3.77, 1.92, 12.74], [-11.08, -0.19, 13.48], [-3.74, 2.18, 14.34], [-12.95, -1.73, 14.49], [-2.78, 3.44, 14.66], [-12.01, -0.44, 14.78], [-12.53, -4.32, 14.89], [-3.2, 0.85, 15.06], [-13.49, -3.06, 15.21], [-11.08, -0.68, 16.07], [-13.51, -2.8, 16.81], [-11.05, -0.42, 17.66], [-3.2, 2.51, 17.81], [-0.35, 0.84, 17.98], [-2.26, 3.8, 18.1], [-12.53, -0.09, 18.21], [-10.51, -1.76, 18.38], [-3.74, 1.18, 18.53], [-1.33, 3.55, 19.39], [-3.77, 1.44, 20.13], [-13.5, -3.01, 20.98], [-10.51, -0.11, 21.15], [-12.53, -1.76, 21.32], [-11.97, -5.6, 21.45], [-2.79, 4.17, 21.53], [-12.95, -4.34, 21.71], [-11.05, -1.45, 21.87], [-3.8, 0.92, 22.73], [-11.05, -1.24, 23.46], [-3.67, 1.21, 24.3], [-12.9, -2.71, 24.65], [-2.67, 2.44, 24.54], [-11.92, -1.42, 24.81], [-12.45, -5.3, 24.93], [-12.9, -0.11, 24.97], [-1.27, 2.77, 25.3], [-11.06, -1.47, 26.15], [-8.64, -1.36, 7.05], [-10.82, 0.56, 9.02], [-10.38, -3.37, 7.85], [-9.86, 1.62, 8.32], [-9.45, -2.02, 8.17], [-12.32, 0.99, 8.86], [-5.67, -0.98, 8.95], [-10.88, -4.57, 8.74], [-8.6, -2.53, 9.52], [-11.08, -4.13, 10.3], [-8.59, -2.14, 11.05], [-10.47, 0.84, 10.97], [-7.6, -0.87, 11.34], [-9.58, 2.24, 11.49], [-10.01, -1.7, 11.69], [-8.17, -3.45, 11.92], [-6.15, -0.51, 11.91], [-11.08, -4.92, 12.74], [-6.2, -0.19, 13.48], [-11.05, -4.66, 14.34], [-8.07, -1.73, 14.49], [-10.09, -3.4, 14.66], [-7.14, -0.44, 14.78], [-10.09, 2.52, 14.89], [-12.95, 0.85, 15.06], [-8.62, -3.06, 15.21], [-6.2, -0.68, 16.07], [-8.64, -2.8, 16.81], [-6.18, -0.42, 17.66], [-10.51, -4.33, 17.81], [-10.09, 0.84, 17.98], [-9.57, -3.04, 18.1], [-7.66, -0.09, 18.21], [-5.64, -1.76, 18.38], [-11.05, -5.66, 18.53], [-8.64, -3.29, 19.39], [-11.08, -5.4, 20.13], [-8.6, -3.03, 20.99], [-5.67, -0.06, 21.16], [-7.64, -1.79, 21.35], [-9.58, 1.18, 21.41], [-10.09, -2.71, 21.52], [-8.07, -4.37, 21.7], [-6.17, -1.41, 21.89], [-10.99, -5.71, 22.73], [-6.16, -1.16, 23.49], [-10.97, -5.56, 24.34], [-7.98, -2.71, 24.52], [-10.01, -4.35, 24.86], [-7.05, -1.41, 24.82], [-10.06, 1.5, 24.83], [-8.03, -0.13, 25.03], [-8.48, -4.03, 25.34], [-6.18, -1.58, 26.17], [-4.39, 0.87, 50.52], [-6.81, 2.57, 50.55], [-8.03, 0.86, 48.56], [-5.6, -0.85, 48.54], [-4.38, 0.86, 46.07], [-6.81, 2.57, 46.07], [-8.04, 0.86, 43.94], [-5.6, -0.85, 43.94], [-4.38, 0.86, 41.69], [-6.82, 2.57, 41.69], [-8.04, 0.86, 39.45], [-5.6, -0.85, 39.45], [-4.38, 0.86, 37.21], [-6.82, 2.57, 37.21], [-8.04, 0.86, 34.97], [-5.6, -0.85, 34.97], [-4.38, 0.84, 32.57], [-6.82, 2.56, 32.95], [-8.0, 0.79, 30.52], [-5.55, -0.85, 30.4], [-4.9, -0.0, 27.43], [-6.56, 2.58, 27.55], [-6.82, -2.55, 50.52], [-9.25, -0.85, 50.55], [-10.47, -2.56, 48.56], [-8.03, -4.27, 48.54], [-6.82, -2.56, 46.07], [-9.25, -0.85, 46.07], [-10.47, -2.56, 43.94], [-8.04, -4.27, 43.94], [-6.82, -2.56, 41.69], [-9.26, -0.85, 41.69], [-10.47, -2.56, 39.45], [-8.04, -4.27, 39.45], [-6.82, -2.56, 37.21], [-9.26, -0.85, 37.21], [-10.47, -2.56, 34.97], [-8.04, -4.27, 34.97], [-6.77, -2.61, 32.53], [-9.26, -0.89, 32.58], [-10.48, -2.56, 30.48], [-8.05, -4.35, 30.54], [-7.14, -3.15, 27.77], [-8.96, -0.98, 28.54], [-11.7, 0.87, 50.52], [-11.68, -4.27, 50.55], [-0.72, 0.86, 48.56], [-12.91, -0.85, 48.54], [-11.69, 0.86, 46.07], [-11.69, -4.27, 46.07], [-0.73, 0.86, 43.94], [-12.91, -0.85, 43.94], [-11.69, 0.86, 41.69], [-11.69, -4.27, 41.69], [-0.73, 0.86, 39.45], [-12.91, -0.85, 39.45], [-11.69, 0.86, 37.21], [-11.69, -4.27, 37.21], [-0.73, 0.86, 34.97], [-12.91, -0.85, 34.97], [-11.76, 0.84, 32.56], [-11.68, -4.24, 32.91], [-0.86, 0.91, 30.52], [-12.88, -0.82, 30.48], [-11.23, 0.19, 27.54], [-1.54, 2.82, 27.53], [-1.95, 4.29, 50.52], [-1.94, -0.85, 50.55], [-5.6, 4.28, 48.56], [-3.16, 2.57, 48.54], [-1.94, 4.29, 46.07], [-1.94, -0.85, 46.07], [-5.6, 4.28, 43.94], [-3.16, 2.57, 43.94], [-1.94, 4.28, 41.69], [-1.94, -0.85, 41.69], [-5.6, 4.28, 39.45], [-3.16, 2.57, 39.45], [-1.94, 4.28, 37.21], [-1.94, -0.85, 37.21], [-5.6, 4.28, 34.97], [-3.16, 2.57, 34.97], [-1.95, 4.31, 32.56], [-1.93, -0.82, 32.68], [-5.67, 4.03, 30.21], [-3.2, 2.6, 30.65], [-2.16, 5.55, 27.42], [-2.17, -0.77, 28.72]], "relaxed_positions_A": [[-3.77, -1.36, 7.05], [-5.94, 0.56, 9.02], [-7.94, 3.47, 7.85], [-4.99, 1.62, 8.32], [-4.58, -2.02, 8.17], [-7.45, 0.99, 8.86], [-3.23, 5.86, 8.95], [-8.44, 2.27, 8.74], [-6.17, 4.31, 9.52], [-8.65, 2.71, 10.3], [-6.15, 4.7, 11.05], [-5.6, 0.84, 10.97], [-2.73, -0.87, 11.34], [-4.7, 2.24, 11.49], [-5.13, -1.7, 11.69], [-5.73, 3.39, 11.92], [-1.28, -0.51, 11.91], [-8.64, 1.92, 12.74], [-1.33, -0.19, 13.48], [-8.62, 2.18, 14.34], [-3.2, -1.73, 14.49], [-7.66, 3.44, 14.66], [-2.26, -0.44, 14.78], [-5.22, 2.52, 14.89], [-8.07, 0.85, 15.06], [-6.18, 3.78, 15.21], [-1.33, -0.68, 16.07], [-6.2, 4.04, 16.81], [-1.31, -0.42, 17.66], [-8.07, 2.51, 17.81], [-5.22, 0.84, 17.98], [-7.14, 3.8, 18.1], [-2.78, -0.09, 18.21], [-3.2, 5.08, 18.38], [-8.62, 1.18, 18.53], [-6.2, 3.55, 19.39], [-8.64, 1.44, 20.13], [-6.16, 3.84, 20.98], [-0.7, -0.08, 21.18], [-5.2, 5.12, 21.18], [-4.7, 1.2, 21.43], [-5.19, -2.66, 21.54], [-5.59, 2.53, 21.71], [-3.76, 5.43, 21.84], [-8.62, 0.91, 22.69], [-3.92, 5.67, 23.4], [-8.57, 1.17, 24.28], [-5.73, 4.17, 24.66], [-7.61, 2.43, 24.56], [-4.66, 5.39, 24.82], [-5.12, 1.57, 24.94], [-3.16, -0.11, 25.1], [-6.2, 2.77, 25.28], [-3.6, 5.02, 25.9], [-13.51, -1.36, 7.05], [-1.07, 0.56, 9.02], [-3.07, 3.47, 7.85], [-12.3, -5.22, 8.32], [-2.14, 4.82, 8.17], [-2.57, 0.99, 8.86], [-10.54, -0.98, 8.95], [-3.56, 2.27, 8.74], [-13.48, -2.53, 9.52], [-3.77, 2.71, 10.3], [-13.46, -2.14, 11.05], [-0.72, 0.84, 10.97], [-12.47, -0.87, 11.34], [-12.01, -4.6, 11.49], [-2.69, 5.14, 11.69], [-13.04, -3.45, 11.92], [-11.03, -0.51, 11.91], [-3.77, 1.92, 12.74], [-11.08, -0.19, 13.48], [-3.74, 2.18, 14.34], [-12.95, -1.73, 14.49], [-2.78, 3.44, 14.66], [-12.01, -0.44, 14.78], [-12.53, -4.32, 14.89], [-3.2, 0.85, 15.06], [-13.49, -3.06, 15.21], [-11.08, -0.68, 16.07], [-13.51, -2.8, 16.81], [-11.05, -0.42, 17.66], [-3.2, 2.51, 17.81], [-0.35, 0.84, 17.98], [-2.26, 3.8, 18.1], [-12.53, -0.09, 18.21], [-10.51, -1.76, 18.38], [-3.74, 1.18, 18.53], [-1.33, 3.55, 19.39], [-3.77, 1.44, 20.13], [-13.5, -3.01, 20.99], [-10.51, -0.11, 21.13], [-12.53, -1.76, 21.31], [-11.98, -5.61, 21.45], [-2.79, 4.17, 21.52], [-12.95, -4.35, 21.7], [-11.05, -1.45, 21.87], [-3.78, 0.92, 22.73], [-11.04, -1.22, 23.46], [-3.66, 1.21, 24.31], [-12.87, -2.72, 24.6], [-2.67, 2.45, 24.54], [-11.91, -1.42, 24.82], [-12.46, -5.31, 24.9], [-12.92, -0.13, 24.97], [-1.26, 2.77, 25.29], [-11.06, -1.48, 26.16], [-8.64, -1.36, 7.05], [-10.82, 0.56, 9.02], [-10.38, -3.37, 7.85], [-9.86, 1.62, 8.32], [-9.45, -2.02, 8.17], [-12.32, 0.99, 8.86], [-5.67, -0.98, 8.95], [-10.88, -4.57, 8.74], [-8.6, -2.53, 9.52], [-11.08, -4.13, 10.3], [-8.59, -2.14, 11.05], [-10.47, 0.84, 10.97], [-7.6, -0.87, 11.34], [-9.58, 2.24, 11.49], [-10.01, -1.7, 11.69], [-8.17, -3.45, 11.92], [-6.15, -0.51, 11.91], [-11.08, -4.92, 12.74], [-6.2, -0.19, 13.48], [-11.05, -4.66, 14.34], [-8.07, -1.73, 14.49], [-10.09, -3.4, 14.66], [-7.14, -0.44, 14.78], [-10.09, 2.52, 14.89], [-12.95, 0.85, 15.06], [-8.62, -3.06, 15.21], [-6.2, -0.68, 16.07], [-8.64, -2.8, 16.81], [-6.18, -0.42, 17.66], [-10.51, -4.33, 17.81], [-10.09, 0.84, 17.98], [-9.57, -3.04, 18.1], [-7.66, -0.09, 18.21], [-5.64, -1.76, 18.38], [-11.05, -5.66, 18.53], [-8.64, -3.29, 19.39], [-11.08, -5.4, 20.13], [-8.6, -3.03, 20.99], [-5.66, -0.07, 21.16], [-7.64, -1.78, 21.33], [-9.58, 1.17, 21.42], [-10.09, -2.7, 21.51], [-8.07, -4.38, 21.7], [-6.17, -1.42, 21.9], [-11.0, -5.75, 22.72], [-6.16, -1.17, 23.5], [-10.98, -5.58, 24.34], [-7.99, -2.71, 24.52], [-10.01, -4.37, 24.81], [-7.05, -1.41, 24.84], [-10.05, 1.5, 24.85], [-8.02, -0.13, 25.03], [-8.5, -4.03, 25.33], [-6.19, -1.62, 26.18], [-4.37, 0.9, 50.44], [-6.8, 2.6, 50.47], [-8.02, 0.89, 48.48], [-5.58, -0.82, 48.46], [-4.36, 0.89, 45.99], [-6.8, 2.6, 45.99], [-8.02, 0.89, 43.86], [-5.59, -0.82, 43.86], [-4.37, 0.89, 41.62], [-6.8, 2.6, 41.62], [-8.02, 0.89, 39.38], [-5.59, -0.82, 39.38], [-4.37, 0.89, 37.14], [-6.8, 2.6, 37.14], [-8.02, 0.89, 34.9], [-5.59, -0.82, 34.9], [-4.35, 0.86, 32.55], [-6.8, 2.58, 32.86], [-7.96, 0.84, 30.5], [-5.56, -0.85, 30.34], [-4.93, -0.02, 27.49], [-6.54, 2.61, 27.54], [-6.81, -2.52, 50.44], [-9.23, -0.82, 50.47], [-10.46, -2.53, 48.48], [-8.02, -4.24, 48.46], [-6.8, -2.53, 45.99], [-9.24, -0.82, 45.99], [-10.46, -2.53, 43.86], [-8.02, -4.24, 43.86], [-6.8, -2.53, 41.62], [-9.24, -0.82, 41.62], [-10.46, -2.53, 39.38], [-8.02, -4.24, 39.38], [-6.8, -2.53, 37.14], [-9.24, -0.82, 37.14], [-10.46, -2.53, 34.9], [-8.02, -4.24, 34.9], [-6.78, -2.6, 32.55], [-9.26, -0.85, 32.53], [-10.46, -2.57, 30.43], [-8.04, -4.37, 30.48], [-7.15, -3.17, 27.77], [-8.9, -0.96, 28.51], [-11.68, 0.9, 50.44], [-11.67, -4.24, 50.47], [-0.71, 0.89, 48.48], [-12.89, -0.82, 48.46], [-11.67, 0.89, 45.99], [-11.67, -4.24, 45.99], [-0.71, 0.89, 43.86], [-12.9, -0.82, 43.86], [-11.68, 0.89, 41.62], [-11.68, -4.24, 41.62], [-0.71, 0.89, 39.38], [-12.9, -0.82, 39.38], [-11.68, 0.89, 37.14], [-11.68, -4.24, 37.14], [-0.71, 0.89, 34.9], [-12.9, -0.82, 34.9], [-11.75, 0.86, 32.55], [-11.66, -4.21, 32.81], [-0.86, 0.95, 30.44], [-12.84, -0.8, 30.42], [-11.22, 0.15, 27.6], [-1.46, 2.85, 27.52], [-1.93, 4.32, 50.44], [-1.92, -0.82, 50.47], [-5.58, 4.31, 48.48], [-3.14, 2.6, 48.46], [-1.93, 4.31, 45.99], [-1.93, -0.82, 45.99], [-5.59, 4.31, 43.86], [-3.15, 2.6, 43.86], [-1.93, 4.31, 41.62], [-1.93, -0.82, 41.62], [-5.59, 4.31, 39.38], [-3.15, 2.6, 39.38], [-1.93, 4.31, 37.14], [-1.93, -0.82, 37.14], [-5.59, 4.31, 34.9], [-3.15, 2.6, 34.9], [-1.93, 4.34, 32.54], [-1.91, -0.82, 32.61], [-5.67, 4.06, 30.21], [-3.17, 2.64, 30.63], [-2.2, 5.59, 27.42], [-2.22, -0.74, 28.68]], "largest_force_eV_per_A": 0.065}, "notes_on_the_results": {"warnings": ["The slab of SiO₂ carries a field, by which its levels are put 1.28 eV higher at the interface than in its middle. The values are less sure for that.", "Alone, the slab of SiO₂ has states deep in its gap, as a face that isn't fully reconstructed does. Its bare levels, the dipole and the work may therefore be far from a real surface's, and so may the line-up where the crystals hardly bond.", "The slab of PbSe carries a field, by which its levels are put 0.14 eV higher at the interface than in its middle. The values are less sure for that.", "Spin–orbit coupling may close or invert PbSe's gap, so its edges may be out by a few tenths of an eV.", "The joined cell has next to no gap in r²SCAN, so the offsets depend on how the states there are filled.", "The joined cell has rearranged, moving an atom of Se in PbSe by 2.1 Å, and another search could end elsewhere.", "The crystals have begun to react or mix, and the values include that. These atoms have lost at least half of their shortest bonds to their own crystal, and are bonded to the other: 1 Se of PbSe (from Pb to Si).", "Alone, the slab of SiO₂ has rearranged, moving an atom of O by 1.9 Å. Its bare levels are that slab's, and the work is measured against it.", "The comparison with measurements had no search of the whole zone, and took every spin–orbit shift from r²SCAN, so it doesn't test how the edges of PbSe are found here."]}, "run_times": ["structure search with the learned potential PET-MAD and D3 (250 atoms): 688 s on 16 vCPUs (Intel Xeon).", "r²SCAN+rVV10 potentials and edges of a bulk crystal in our DFT code, 2 runs (2 to 9 atoms): 4 to 8 s each on 16 vCPUs (AMD EPYC).", "HSE06 band edges of a bulk crystal in our DFT code, 2 runs (2 to 9 atoms): 6 to 16 s each on 16 vCPUs (AMD EPYC).", "r²SCAN+rVV10 relaxation of a slab in our DFT code, 3 runs (88 to 250 atoms): 123 to 932 s each on 16 vCPUs (AMD EPYC).", "r²SCAN+rVV10 single point of a slab in our DFT code, 3 runs (88 to 250 atoms): 104 to 509 s each on 16 vCPUs (AMD EPYC).", "HSE06 band edges of SiO₂, at listed points and over the zone, in our DFT code (9 atoms): 8 s on 16 vCPUs (AMD EPYC).", "HSE06 band edges of PbSe, at listed points and over the zone, in our DFT code (2 atoms): 9 s on 16 vCPUs (Intel Xeon).", "HSE06 band edges of PbSe over the zone, without and with spin–orbit coupling, each started from r²SCAN, in our DFT code (2 atoms): 41 s on 16 vCPUs (Intel Xeon)."]}